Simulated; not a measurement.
{"formula": "Sr3Si4P6", "space_group": "P2_1/m", "property": "lattice thermal conductivity", "of": {"temperature_K": 300}, "method": {"name": "harmonic phonons by finite displacements in r²SCAN", "program": "Our DFT code for the forces and phonopy 4.13 for the interpolation, with our own scripts for the force constants and sums", "known_error": "In our tests of r²SCAN, 11 of 136 crystals with a measured structure had an imaginary mode, and in 7 crystals whose lowest mode was at 20i to 73i cm⁻¹, VASP's lay within 9 cm⁻¹ of it."}, "caution": "Some of these results are doubtful; see the notes after them.", "structure": {"cell": {"a": 7.423, "b": 7.205, "c": 11.153, "beta": 99.62}, "sites": [["Sr", "2e", 0.0025, 0.25, 0.0119], ["Sr", "2e", 0.4143, 0.25, 0.6546], ["Sr", "2e", 0.9087, 0.25, 0.6413], ["Si", "2e", 0.3217, 0.25, 0.3054], ["Si", "2e", 0.8312, 0.25, 0.3061], ["Si", "4f", 0.4765, 0.5773, 0.9067], ["P", "2e", 0.1083, 0.25, 0.428], ["P", "2e", 0.6049, 0.25, 0.4237], ["P", "4f", 0.1957, 0.0011, 0.8151], ["P", "4f", 0.2879, 0.5009, 0.1842]], "relaxed_in": "r²SCAN", "starting_structure": "a guess, made by putting other elements into another crystal's structure, and relaxing or resizing it with learned potentials"}, "values": {"conductivity_W_per_m_K": null}, "ground_state": {"method": "r²SCAN", "program": "our DFT code", "energy_above_hull_meV_per_atom": 3, "magnetic_order": "none"}, "notes_on_the_results": {"notes": ["No conductivity was calculated, since the Boltzmann equation needs every phonon to be real.", "There are imaginary modes at 4 of the 8 wavevectors that were calculated. The lowest calculated mode is 75i cm⁻¹ at Γ. It has 70% of its kinetic energy on P and 23% on Sr, and moves the atoms mostly along b. P moves furthest. So the crystal would distort at 0 K, unless zero-point motion prevents it. Heat can make such a structure stable, which harmonic phonons can't show.", "The remaining notes are on the crystal's structure and ground state.", "At its size, the gap in r²SCAN is typically 20 to 40% too narrow, by our tests, and can be under half the real one."]}, "run_times": {"this_property": ["Our DFT code, r²SCAN single point, 196 runs: from 16 s (26 atoms, 96 k-points) to 85 s (52 atoms, 48 k-points) on 16 vCPUs (AMD EPYC), summing to 2.9 h.", "Our DFT code, r²SCAN DFPT permittivity and Born charges with their ground state (26 atoms, 48 k-points, 144-point k-mesh for the density and further k-points of its own for the field's response): 3.7 min on 16 vCPUs (AMD EPYC).", "phonopy, phonon spectrum and thermal properties from given force constants (26 atoms): 15 s on 4 vCPUs (Intel Xeon).", "phonopy, phonon density of states from given force constants (26 atoms): 2 s on 4 vCPUs (Intel Xeon).", "Together these used 47 vCPU-hours."]}}